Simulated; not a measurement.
{"material": "amorphous C₇₅H₂₅ at 2.099 g/cm³", "nominal_atomic_percent": {"C": 75.0, "H": 25.0}, "how_its_cells_were_made": "Learned potentials (NEPs) cooled 6 melts of about 120 atoms (starting temperature 4000 K) at 35 K/ps, at the stated density. Of several coolings of each, the amorphous one of lowest energy was annealed by the learned potential PET-MAD. The amorphous ones were 2 from NEP89. VASP, in r²SCAN+rVV10 without spin, then relaxed each glass's atoms at 0 K. Springs hindered gas molecules from forming while it was hot. The density is an input. So fast a quench leaves far more dangling bonds than a real film has, and the composition may really crystallise or unmix.", "no_result": "Its thermal conductivity was to be calculated by the theory of Allen and Feldman, in r²SCAN+rVV10 by our DFT code. Our mean needs 3 amorphous cells with a value, and it had 2.", "notes_on_the_results": {"remarks": ["4 of the 6 melts ended with crystallites or stacked layers, and are left out."]}, "run_times": ["r²SCAN+rVV10 relaxation, perturbation theory and Allen–Feldman sums in our DFT code, 2 runs (120 atoms): 379 to 407 s each on 16 vCPUs (AMD EPYC)."]}